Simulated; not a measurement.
{"formula": "Mg3Au2Al7", "space_group": "R-3m", "property": "Bader charges", "method": {"name": "r²SCAN, with Bader's analysis of the density", "program": "our DFT code", "known_error": "In our tests on over 100 crystals, our DFT code's and VASP's mean charges of an element differed by 0.01 e in the median, and by about 0.3 e at most, in perchlorates, where our DFT code's match a calculation with all the electrons."}, "notes": ["Sites are numbered by element in the order of the structure's list, and are given only where an element's atoms differ by 0.05 e or more.", "A Bader charge is not an oxidation state: in a salt it's usually smaller, and in an alloy it also counts how the atoms share the space.", "Our own script averages the atoms' charges, and gives any maximum of the density on a bond between two like atoms of a non-metal or metalloid to those atoms.", "Electrons between the atoms, as in an electride, count as an atom's unless the density has a maximum there.", "The values leave out spin–orbit coupling."], "structure": {"cell": {"a": 5.465, "c": 25.369}, "sites": [["Mg", "3a", 0, 0, 0], ["Mg", "6c", 0, 0, 0.1421], ["Au", "6c", 0, 0, 0.3347], ["Al", "3b", 0, 0, 0.5], ["Al", "18h", 0.1638, 0.8362, 0.2495]], "relaxed_in": "r²SCAN", "starting_structure": "a guess, made by putting other elements into a known structure and scaling its cell"}, "values": {"mean_charges_e": {"Mg": 1.57, "Au": -2.63, "Al": 0.08}, "charges_of_unlike_sites_e": {"Al1": -0.4, "Al2": 0.16}, "mean_basin_volumes_Å3": {"Mg": 7.2, "Au": 32.1, "Al": 19.0}}, "ground_state": {"method": "r²SCAN", "program": "our DFT code", "energy_above_hull_meV_per_atom": 131, "magnetic_order": "none"}, "run_times": {"this_property": ["Our DFT code, r²SCAN single point with Bader charges (12 atoms, 500 k-points): 58 s on 4 vCPUs (AMD EPYC)."]}}